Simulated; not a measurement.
{"series": "Guests on Sb's site in Al8SbAs7 (F-43m)", "what_changes": "the guest", "about": "These values are gathered from the members' own records, and the series may have further members that aren't given here. A pair of members is compared in the methods that have both. The methods disagree on it if two put it in opposite orders, each by more than any stated margin, and it's otherwise too close to tell if one is within that margin. Signs are counted likewise. A percentage is null where the mean size is within the margin. Agreement between methods doesn't show that they're right.", "quantities": [{"quantity": "the donor level, at which it stops being positive, in eV below the conduction-band bottom", "methods_and_checks": ["Each member is one guest atom in a supercell at one k-point, corrected for the cell's size, and usually by a larger cell in r²SCAN, which in narrow gaps has four. With VASP its structures were searched for in PBEsol and relaxed in r²SCAN, with rVV10 where that is named. The hybrids HSE06 and DD-RSH-CAM, in our DFT code, start mainly from those and from each other's, and r²SCAN's levels are set against HSE06's band edges, so the three aren't independent. Spin–orbit coupling is left out. Where an element has several sites, members may be on different ones. A value that isn't settled is left out, and the members' own records have further doubts. On 104 measured levels r²SCAN was 14% of the gap off on average, which passed our mark. It missed on 3d metals on a site and in Ge. On 105 measured levels HSE06 was 13% of the gap off on average, which passed our mark. It missed on 3d metals on a site, on interstitials and in Ge. On 98 measured levels DD-RSH-CAM was 16% of the gap off on average, which passed our mark. It missed on 3d metals on a site, on interstitials, in Ge, on single acceptors, on interstitial hydrogen and on 3d metals. The tests of the method as it's run here weren't blind: the calculation, and our rules for which values count, were refined after results on those cases had been seen, though nothing was fitted to them. In earlier blind tests against measurement, all three passed our mark on hydrogen and missed it on single donors, and r²SCAN passed it on 3d metals and missed it on single acceptors. A level in the gap is never negative, so the tally of signs says nothing here."], "members": [{"member": "H", "note": "It is (+2/0) in each method.", "r²SCAN": 1.0, "HSE06": 1.03, "DD-RSH-CAM": 1.11}, {"member": "B", "note": "None is counted, though there may be one, in each method."}, {"member": "C", "note": "None was found in each method."}, {"member": "N", "note": "None was found in each method."}, {"member": "O", "note": "It isn't settled in r²SCAN.", "HSE06": 0.53, "DD-RSH-CAM": 0.63}, {"member": "F", "note": "It is (+2/0) in each method.", "r²SCAN": 1.0, "HSE06": 1.03, "DD-RSH-CAM": 1.12}, {"member": "Si", "note": "None was found in r²SCAN and HSE06. None is counted, though there may be one, in DD-RSH-CAM."}, {"member": "P", "note": "None was found in each method."}, {"member": "S", "note": "A hydrogen-like model gives it in each method.", "r²SCAN": 0.03, "HSE06": 0.03, "DD-RSH-CAM": 0.03}, {"member": "Cl", "r²SCAN": 0.23, "HSE06": 0.27, "DD-RSH-CAM": 0.34}, {"member": "Ge", "note": "None was found in each method."}, {"member": "Se", "note": "A hydrogen-like model gives it in each method.", "r²SCAN": 0.03, "HSE06": 0.03, "DD-RSH-CAM": 0.03}, {"member": "Br", "note": "It is (+2/0) in r²SCAN and HSE06. A spread carrier makes it less sure in DD-RSH-CAM.", "r²SCAN": 0.29, "HSE06": 0.3, "DD-RSH-CAM": 0.35}, {"member": "Sn", "note": "None is counted, though there may be one, in r²SCAN.", "HSE06": 1.63, "DD-RSH-CAM": 1.66}, {"member": "Te", "note": "A hydrogen-like model gives it in each method.", "r²SCAN": 0.03, "HSE06": 0.03, "DD-RSH-CAM": 0.03}, {"member": "I", "note": "It is (+2/0) in r²SCAN and HSE06. A spread carrier makes it less sure in DD-RSH-CAM.", "r²SCAN": 0.29, "HSE06": 0.3, "DD-RSH-CAM": 0.35}, {"member": "Bi", "note": "None was found in r²SCAN and HSE06. None is counted, though there may be one, in DD-RSH-CAM."}], "agreement": {"margin": 0.05, "all methods": {"on_each_member's_sign": {"agree": 7, "disagree": 0, "too_close_to_tell": 3}, "on_each_pair's_order": {"agree": 38, "disagree": 0, "too_close_to_tell": 7}}, "DD-RSH-CAM against HSE06": {"on_each_member's_sign": {"agree": 7, "disagree": 0, "too_close_to_tell": 3}, "on_each_pair's_order": {"agree": 38, "disagree": 0, "too_close_to_tell": 7}, "mean_difference": 0.047, "mean_absolute_difference_as_percent_of_the_mean_size": 9.1, "mean_absolute_difference_in_changes_between_members_as_percent_of_their_mean_size": 7.5}, "r²SCAN against HSE06": {"on_each_member's_sign": {"agree": 5, "disagree": 0, "too_close_to_tell": 3}, "on_each_pair's_order": {"agree": 21, "disagree": 0, "too_close_to_tell": 7}, "mean_difference": -0.015, "mean_absolute_difference_as_percent_of_the_mean_size": 4.0, "mean_absolute_difference_in_changes_between_members_as_percent_of_their_mean_size": 4.0}}}, {"quantity": "the acceptor level, at which it turns negative, in eV above the valence-band top", "methods_and_checks": ["Each member is one guest atom in a supercell at one k-point, corrected for the cell's size, and usually by a larger cell in r²SCAN, which in narrow gaps has four. With VASP its structures were searched for in PBEsol and relaxed in r²SCAN, with rVV10 where that is named. The hybrids HSE06 and DD-RSH-CAM, in our DFT code, start mainly from those and from each other's, and r²SCAN's levels are set against HSE06's band edges, so the three aren't independent. Spin–orbit coupling is left out. Where an element has several sites, members may be on different ones. A value that isn't settled is left out, and the members' own records have further doubts. On 104 measured levels r²SCAN was 14% of the gap off on average, which passed our mark. It missed on 3d metals on a site and in Ge. On 105 measured levels HSE06 was 13% of the gap off on average, which passed our mark. It missed on 3d metals on a site, on interstitials and in Ge. On 98 measured levels DD-RSH-CAM was 16% of the gap off on average, which passed our mark. It missed on 3d metals on a site, on interstitials, in Ge, on single acceptors, on interstitial hydrogen and on 3d metals. The tests of the method as it's run here weren't blind: the calculation, and our rules for which values count, were refined after results on those cases had been seen, though nothing was fitted to them. In earlier blind tests against measurement, all three passed our mark on hydrogen and missed it on single donors, and r²SCAN passed it on 3d metals and missed it on single acceptors. A level in the gap is never negative, so the tally of signs says nothing here."], "members": [{"member": "H", "note": "It is (0/−2) in HSE06 and DD-RSH-CAM. None was found in r²SCAN.", "HSE06": 1.64, "DD-RSH-CAM": 1.71}, {"member": "B", "note": "A spread carrier makes it less sure in HSE06 and DD-RSH-CAM. It isn't settled in r²SCAN.", "HSE06": 0.13, "DD-RSH-CAM": 0.23}, {"member": "C", "note": "A hydrogen-like model gives it in each method.", "r²SCAN": 0.08, "HSE06": 0.08, "DD-RSH-CAM": 0.08}, {"member": "N", "note": "None was found in each method."}, {"member": "O", "note": "It isn't settled in r²SCAN.", "HSE06": 1.26, "DD-RSH-CAM": 1.3}, {"member": "F", "note": "None is counted, though there may be one, in each method."}, {"member": "Si", "note": "It is probably shallower than is given in r²SCAN. A spread carrier makes it less sure in HSE06 and DD-RSH-CAM.", "r²SCAN": 0.18, "HSE06": 0.28, "DD-RSH-CAM": 0.37}, {"member": "P", "note": "None was found in each method."}, {"member": "S", "note": "None was found in each method."}, {"member": "Cl", "note": "None is counted, though there may be one, in each method."}, {"member": "Ge", "note": "It is probably shallower than is given in r²SCAN. A spread carrier makes it less sure in HSE06 and DD-RSH-CAM.", "r²SCAN": 0.22, "HSE06": 0.34, "DD-RSH-CAM": 0.44}, {"member": "Se", "note": "None was found in each method."}, {"member": "Br", "note": "None is counted, though there may be one, in each method."}, {"member": "Sn", "note": "It rests on a trapped carrier's orbital in r²SCAN.", "r²SCAN": 0.81, "HSE06": 0.73, "DD-RSH-CAM": 0.83}, {"member": "Te", "note": "None was found in each method."}, {"member": "I", "note": "None is counted, though there may be one, in each method."}, {"member": "Bi", "note": "None was found in r²SCAN and HSE06. None is counted, though there may be one, in DD-RSH-CAM."}], "agreement": {"margin": 0.05, "all methods": {"on_each_member's_sign": {"agree": 7, "disagree": 0}, "on_each_pair's_order": {"agree": 19, "disagree": 0, "too_close_to_tell": 2}}, "DD-RSH-CAM against HSE06": {"on_each_member's_sign": {"agree": 7, "disagree": 0}, "on_each_pair's_order": {"agree": 20, "disagree": 0, "too_close_to_tell": 1}, "mean_difference": 0.0714, "mean_absolute_difference_as_percent_of_the_mean_size": 11.2, "mean_absolute_difference_in_changes_between_members_as_percent_of_their_mean_size": 6.1}, "r²SCAN against HSE06": {"on_each_member's_sign": {"agree": 4, "disagree": 0}, "on_each_pair's_order": {"agree": 5, "disagree": 0, "too_close_to_tell": 1}, "mean_difference": -0.035, "mean_absolute_difference_as_percent_of_the_mean_size": 21.0, "mean_absolute_difference_in_changes_between_members_as_percent_of_their_mean_size": 34.8}}}, {"quantity": "formation energy from the elements at 0 K, with the Fermi level in mid-gap, in eV", "methods_and_checks": ["The guest comes from its element at 0 K, and any atom that it replaces returns to its own, so no compound limits their chemical potentials. The Fermi level is in the middle of HSE06's gap, and each method has its own lowest charge there. The elements have r²SCAN's structures and magnetic orders in each method, but for weak moments and moves worth under 0.05 eV, and any change that r²SCAN found in a larger supercell is added in each. Unless it's noted otherwise, the r²SCAN and rev-vdW-DF2 values are VASP's, shifted by our DFT code's difference from it on single points in r²SCAN. The HSE06 value comes from the same code and supercells as its levels, with no dispersion forces. The rev-vdW-DF2 value comes from single points in VASP on r²SCAN's structures and spins, at each charge within 0.5 eV of the lowest in r²SCAN. HSE06's and rev-vdW-DF2's formation energies haven't been checked against measurements."], "members": [{"member": "H", "r²SCAN": 2.67, "HSE06": 2.73, "rev-vdW-DF2": 1.96}, {"member": "B", "r²SCAN": 2.24, "HSE06": 2.29, "rev-vdW-DF2": 1.68}, {"member": "C", "r²SCAN": 0.76, "HSE06": 0.92, "rev-vdW-DF2": 0.28}, {"member": "N", "r²SCAN": -1.05, "HSE06": -0.77, "rev-vdW-DF2": -1.59}, {"member": "O", "HSE06": -2.38}, {"member": "F", "r²SCAN": -2.22, "HSE06": -2.04, "rev-vdW-DF2": -2.68}, {"member": "Si", "r²SCAN": 1.04, "HSE06": 1.04, "rev-vdW-DF2": 0.72}, {"member": "P", "r²SCAN": -1.31, "HSE06": -1.25, "rev-vdW-DF2": -1.42}, {"member": "S", "r²SCAN": -1.73, "HSE06": -1.6, "rev-vdW-DF2": -1.88}, {"member": "Cl", "r²SCAN": -0.2, "HSE06": 0.04, "rev-vdW-DF2": -0.5}, {"member": "Ge", "r²SCAN": 0.8, "HSE06": 0.84, "rev-vdW-DF2": 0.56}, {"member": "Se", "r²SCAN": -1.49, "HSE06": -1.41, "rev-vdW-DF2": -1.51}, {"member": "Br", "r²SCAN": 0.24, "HSE06": 0.33, "rev-vdW-DF2": 0.1}, {"member": "Sn", "r²SCAN": 1.82, "HSE06": 1.8, "rev-vdW-DF2": 1.54}, {"member": "Te", "r²SCAN": -0.59, "HSE06": -0.58, "rev-vdW-DF2": -0.56}, {"member": "I", "r²SCAN": 0.9, "HSE06": 0.94, "rev-vdW-DF2": 0.76}, {"member": "Bi", "r²SCAN": 0.77, "HSE06": 0.74, "rev-vdW-DF2": 0.71}], "agreement": {"margin": 0.1, "all methods": {"on_each_member's_sign": {"agree": 14, "disagree": 0, "too_close_to_tell": 2}, "on_each_pair's_order": {"agree": 108, "disagree": 2, "too_close_to_tell": 10}}, "r²SCAN against HSE06": {"on_each_member's_sign": {"agree": 15, "disagree": 0, "too_close_to_tell": 1}, "on_each_pair's_order": {"agree": 114, "disagree": 0, "too_close_to_tell": 6}, "mean_difference": -0.0856, "mean_absolute_difference_as_percent_of_the_mean_size": 7.6, "mean_absolute_difference_in_changes_between_members_as_percent_of_their_mean_size": 6.2}, "rev-vdW-DF2 against HSE06": {"on_each_member's_sign": {"agree": 14, "disagree": 0, "too_close_to_tell": 2}, "on_each_pair's_order": {"agree": 108, "disagree": 2, "too_close_to_tell": 10}, "mean_difference": -0.366, "mean_absolute_difference_as_percent_of_the_mean_size": 30.5, "mean_absolute_difference_in_changes_between_members_as_percent_of_their_mean_size": 18.5}}}, {"quantity": "its charge with the Fermi level in mid-gap", "methods_and_checks": ["Each member is one guest atom in a supercell at one k-point, corrected for the cell's size, and usually by a larger cell in r²SCAN, which in narrow gaps has four. With VASP its structures were searched for in PBEsol and relaxed in r²SCAN, with rVV10 where that is named. The hybrids HSE06 and DD-RSH-CAM, in our DFT code, start mainly from those and from each other's, and r²SCAN's levels are set against HSE06's band edges, so the three aren't independent. Spin–orbit coupling is left out. Where an element has several sites, members may be on different ones. A value that isn't settled is left out, and the members' own records have further doubts. On 104 measured levels r²SCAN was 14% of the gap off on average, which passed our mark. It missed on 3d metals on a site and in Ge. On 105 measured levels HSE06 was 13% of the gap off on average, which passed our mark. It missed on 3d metals on a site, on interstitials and in Ge. On 98 measured levels DD-RSH-CAM was 16% of the gap off on average, which passed our mark. It missed on 3d metals on a site, on interstitials, in Ge, on single acceptors, on interstitial hydrogen and on 3d metals. The tests of the method as it's run here weren't blind: the calculation, and our rules for which values count, were refined after results on those cases had been seen, though nothing was fitted to them. In earlier blind tests against measurement, all three passed our mark on hydrogen and missed it on single donors, and r²SCAN passed it on 3d metals and missed it on single acceptors. In the tallies, a charge of 0 or two equal charges count as too close to tell."], "members": [{"member": "H", "r²SCAN": 0.0, "HSE06": 0.0, "DD-RSH-CAM": 0.0}, {"member": "B", "r²SCAN": -2.0, "HSE06": -2.0, "DD-RSH-CAM": -2.0}, {"member": "C", "r²SCAN": -1.0, "HSE06": -1.0, "DD-RSH-CAM": -1.0}, {"member": "N", "r²SCAN": 0.0, "HSE06": 0.0, "DD-RSH-CAM": 0.0}, {"member": "O", "HSE06": 1.0, "DD-RSH-CAM": 1.0}, {"member": "F", "r²SCAN": 0.0, "HSE06": 0.0, "DD-RSH-CAM": 0.0}, {"member": "Si", "r²SCAN": -1.0, "HSE06": -1.0, "DD-RSH-CAM": -1.0}, {"member": "P", "r²SCAN": 0.0, "HSE06": 0.0, "DD-RSH-CAM": 0.0}, {"member": "S", "r²SCAN": 1.0, "HSE06": 1.0, "DD-RSH-CAM": 1.0}, {"member": "Cl", "r²SCAN": 2.0, "HSE06": 2.0, "DD-RSH-CAM": 2.0}, {"member": "Ge", "r²SCAN": -1.0, "HSE06": -1.0, "DD-RSH-CAM": -1.0}, {"member": "Se", "r²SCAN": 1.0, "HSE06": 1.0, "DD-RSH-CAM": 1.0}, {"member": "Br", "r²SCAN": 2.0, "HSE06": 2.0, "DD-RSH-CAM": 2.0}, {"member": "Sn", "r²SCAN": -1.0, "HSE06": -1.0, "DD-RSH-CAM": -1.0}, {"member": "Te", "r²SCAN": 1.0, "HSE06": 1.0, "DD-RSH-CAM": 1.0}, {"member": "I", "r²SCAN": 2.0, "HSE06": 2.0, "DD-RSH-CAM": 2.0}, {"member": "Bi", "r²SCAN": 0.0, "HSE06": 0.0, "DD-RSH-CAM": 0.0}], "agreement": {"all methods": {"on_each_member's_sign": {"agree": 12, "disagree": 0, "too_close_to_tell": 5}, "on_each_pair's_order": {"agree": 111, "disagree": 0, "too_close_to_tell": 25}}, "DD-RSH-CAM against HSE06": {"on_each_member's_sign": {"agree": 12, "disagree": 0, "too_close_to_tell": 5}, "on_each_pair's_order": {"agree": 111, "disagree": 0, "too_close_to_tell": 25}, "mean_difference": 0.0, "mean_absolute_difference_as_percent_of_the_mean_size": 0.0, "mean_absolute_difference_in_changes_between_members_as_percent_of_their_mean_size": 0.0}, "r²SCAN against HSE06": {"on_each_member's_sign": {"agree": 11, "disagree": 0, "too_close_to_tell": 5}, "on_each_pair's_order": {"agree": 98, "disagree": 0, "too_close_to_tell": 22}, "mean_difference": 0.0, "mean_absolute_difference_as_percent_of_the_mean_size": 0.0, "mean_absolute_difference_in_changes_between_members_as_percent_of_their_mean_size": 0.0}}}, {"quantity": "the distance from the guest to its nearest atom at that charge, in Å", "methods_and_checks": ["It is VASP's, in the first supercell, after a search in PBEsol, and wasn't checked against measurement. Each functional relaxes from the last one's structure, and stops once it's predicted to gain under 8 meV more (16 in r²SCAN, after its first step), so distances may be a few hundredths of an Å off its own minimum, or still the last one's."], "members": [{"member": "H", "r²SCAN": 1.66}, {"member": "B", "r²SCAN": 2.07}, {"member": "C", "r²SCAN": 2.01}, {"member": "N", "r²SCAN": 2.02}, {"member": "F", "r²SCAN": 1.87}, {"member": "Si", "r²SCAN": 2.39}, {"member": "P", "r²SCAN": 2.38}, {"member": "S", "r²SCAN": 2.45}, {"member": "Cl", "r²SCAN": 2.62}, {"member": "Ge", "r²SCAN": 2.41}, {"member": "Se", "r²SCAN": 2.53}, {"member": "Br", "r²SCAN": 2.69}, {"member": "Sn", "r²SCAN": 2.54}, {"member": "Te", "r²SCAN": 2.67}, {"member": "I", "r²SCAN": 2.8}, {"member": "Bi", "r²SCAN": 2.63}]}]}